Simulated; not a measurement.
{"material": "Pm-3m NdZn(111) on R-3m Ca₂Pt₃O₈(0001)", "family": "metals on semiconductors and insulators", "design": {"substrate": "Ca2Pt3O8", "film": "NdZn", "fit": 1}, "method": "One abrupt interface between two stoichiometric slabs in vacuum, at 0 K, with the film strained to the substrate. Indices are on the axes of each space group's standard setting. Each crystal was relaxed beforehand in r²SCAN+rVV10 in VASP. The learned potential PET-MAD ranked its faces and endings, and with D3 chose the arrangement, and but for magnetic metals and some other magnets set the film's thinning and inner displacements and each slab's far face, which DFT holds as they are. r²SCAN+rVV10 in our DFT code (PAW, 480 eV, dipole correction) relaxed up to 6 Å on each side of the interface, and the same atoms of each slab alone, for up to three pairs of endings. The values are those of the pair with the highest work of separation less the cost of its two cuts, which is the potential's less what the bare slabs gain in DFT. Band edges are those of the unstrained bulk crystals in HSE06, plus any spin–orbit shift from r²SCAN in VASP, lined up by the atoms' potentials in each slab's middle, and followed to the interface along any field there.", "check_against_measurements": {"summary": "The barriers were compared with published measurements on 249 pairs, whatever face was measured and with a pair's two barriers related by its measured gap, and were 0.45 eV off for electrons and 0.53 for holes (root mean square), with the largest misses on wide gaps. Their differences between two substrates under one metal beat predicting none, though for electrons only narrowly without the gaps of over 5 eV, but those between two metals on one substrate didn't: they were 0.44 eV off against 0.38, though 70% of those measured at 0.2 eV or more had the right sign. The works were compared with those of 62 pairs, mostly from liquid drops on ceramics or glass and then raised by 28% (the median by which the solid metals' calculated surface energies exceed their liquids' measured surface tensions), and were 0.76 J/m² too high on average, most of all on nitrides, SiC and diamond, and their differences were worse than predicting none (1.04 against 0.54 J/m²). The dipole is unchecked. Where two metals' barriers were calculated to differ by 0.65 eV or more, the measured difference was typically a third of that, so a ranking of metals is the calculation's, and may not hold in real contacts. The 25 electron barriers that were calculated at 0.6 eV or less, with 1.5 eV or more for holes, were 0.5 eV too low on average. About a fifth of the library was added after this comparison: most of its magnets, ordered alloys and semimetals, every crystal of over 24 atoms, and those with Pr, Nd or a noble gas. Eleven electron barriers with those metals, seven of them Cr's, were then 0.77 eV off, or 0.43 without Cr on BN, which was 2.2 eV too low. Three more were stopped unfinished.", "properties": {"electron barrier": {"bar": "missed, with an error in a change of substrate of 0.63 eV, against a bar of 0.40 and 1.31 for predicting no change", "least_change_taken_as_resolved": "0.65 eV"}, "hole barrier": {"bar": "missed, with an error in a change of substrate of 0.80 eV, against a bar of 0.40 and 1.71 for predicting no change", "least_change_taken_as_resolved": "0.8 eV"}}, "failed": {"a barrier's change between two metals on one substrate": "an error of 0.44 eV, against a bar of 0.40 and 0.38 for predicting no change", "work of separation": "an error in a change of 1.04 J/m², against a bar of 0.45 and 0.54 for predicting no change"}}, "known_limit": "Against measurements of liquid metals on crystals with a gap, this method's works of separation did worse than predicting no change. They are those of ideal, clean faces, and can be many times the measured ones, above all on diamond, SiC and nitrides. Our DFT code often warns that a k-mesh, which is shifted off Γ, lacks the crystal's symmetry. For 107 bulk crystals with that warning, the HSE06 gaps were within 0.1 eV of VASP's. Its effect on the slabs is untested.", "warnings": ["The 4f electrons of Nd are held in the core, as for a trivalent atom, by pslibrary's PAW files with an added f projector that was set by agreement with VASP.", "Nothing tests how far the two crystals would react in time, or whether this interface could be grown. Other faces, endings or oxygen contents can give very different values."], "caution": "Some of these results are doubtful; see the notes after them.", "substrate": {"formula": "Ca2Pt3O8", "space_group": "R-3m", "lattice_lengths_A": [6.228, 6.228, 15.309], "face": "(0001)", "cells_in_the_ending": 1, "outer_planes_before_relaxing": "Ca, O₄ at 1.2 Å, Pt₃ at 2.2 Å", "on_the_relaxed_bare_face": "each element's outermost atom lies at a depth of 0.0 Å for Ca, 0.7 Å for O and 1.9 Å for Pt", "hse06_gap_eV": 2.96, "r2scan_rvv10_gap_without_spin_orbit_coupling_eV": 1.42, "spin_orbit_coupling_included": true, "bare_ionisation_energy_eV": 5.01, "bare_electron_affinity_eV": 2.04}, "film": {"formula": "NdZn", "space_group": "Pm-3m", "lattice_lengths_A": [3.652, 3.652, 3.652], "face": "(111)", "cells_in_the_ending": 1, "outer_planes_before_relaxing": "Zn, Nd at 1.1 Å, Zn at 2.1 Å", "on_the_relaxed_bare_face": "each element's outermost atom lies at a depth of 0.0 Å for Zn and 0.8 Å for Nd", "note": "The lattice lengths are the unstrained crystal's, and the bare levels the strained film's.", "bare_work_function_eV": 3.54}, "fit": "4 cells of NdZn(111) on 3 of Ca₂Pt₃O₈(0001), with [1-10] along [10-10], in 100.8 Å² and 243 atoms; the film is strained by +4.4% and +4.4% in the plane and −3.3% along its normal", "values": {"electron_barrier_eV": 1.05, "hole_barrier_eV": 1.91, "work_of_separation_J_per_m2": 3.12, "shortest_distance_across_A": 1.92, "interface_dipole_eV": 0.44}, "standard_errors": {"work_of_separation_J_per_m2": 0.02, "electron_barrier_eV": 0.15, "hole_barrier_eV": 0.15, "interface_dipole_eV": 0.29, "shortest_distance_across_A": 0.18}, "definitions": {"electron_barrier_eV": "The substrate's conduction edge less the Fermi level.", "hole_barrier_eV": "The Fermi level less the substrate's valence edge.", "work_of_separation_J_per_m2": "The energy to part the interface into two relaxed slabs, with the film still strained.", "shortest_distance_across_A": "The shortest distance between an atom of the substrate and one of the film.", "interface_dipole_eV": "How far joining raises the film's levels against the substrate's, from where a common vacuum level puts them.", "standard_errors": "Rough allowances for tied endings, a field in a slab, charge in r²SCAN's bands or a semimetal's gap on the k-mesh. They aren't statistical, and leave out the method's own error."}, "search": ["the learned potential PET-MAD, with D3's dispersion, relaxed 32 placings of 2 pairs of endings, and has a work of separation of 2.09 J/m² for this one", "Ca₂Pt₃O₈ ends, before relaxing and in one cell of its face, in Ca, O₄ at 1.2 Å, Pt₃ at 2.2 Å", "NdZn ends, before relaxing and in one cell of its face, in Zn, Nd at 1.1 Å, Zn at 2.1 Å", "the potential has no spin, and was given La in place of Nd"], "other_endings": ["in the same DFT with NdZn ending in Nd, Zn at 1.1 Å, Nd at 2.1 Å, which ranks 0.06 J/m² behind: electron barrier 0.75 eV, hole barrier 2.21 eV, dipole −0.14 eV and work of separation 3.08 J/m², with a bare work function of 2.66 eV for NdZn and Nd–O nearest across (its joined cell's furthest atom, of O, moved 2.30 Å; less sure, for a rearranged joined cell, a rearranged bare slab and the start of a reaction or of mixing)", "another pair of endings ties with the first, in this ranking or in the potential's alone, so its values could have come first"], "bonding": "shortest distance across 1.92 Å (Zn–O, the film's atom first); contacts within 1.17 times their covalent radii and 0.7 Å of both atoms' shortest: Zn–O 2.0 per nm² at 1.92–2.14 Å, Nd–O 13.9 per nm² at 2.22–2.83 Å, Nd–Pt 2.0 per nm² at 2.84–2.93 Å, Zn–Ca 1.0 per nm² at 3.39 Å", "structure": {"cell_A": [[0.0, 10.786, 0.0], [-9.341, -5.393, 0.0], [0.0, 0.0, 50.4]], "symbols": "Ca O O O O Pt Pt Pt O O O O Ca Ca O O O O Pt Pt Pt O O O O Ca Ca O O O O Pt Pt Pt O O O O Ca Ca O O O O Pt Pt Pt O O O O Ca Ca O O O O Pt Pt Pt O O O O Ca Ca O O O O Pt Pt Pt O O O O Ca Ca O O O O Pt Pt Pt O O O O Ca Ca O O O O Pt Pt Pt O O O O Ca Ca O O O O Pt Pt Pt O O O O Ca Ca O O O O Pt Pt Pt O O O O Ca Ca O O O O Pt Pt Pt O O O O Ca Ca O O O O Pt Pt Pt O O O O Ca Ca O O O O Pt Pt Pt O O O O Ca Ca O O O O Pt Pt Pt O O O O Ca Ca O O O O Pt Pt Pt O O O O Ca Nd Zn Nd Zn Nd Zn Nd Zn Nd Zn Nd Zn Nd Zn Nd Zn Nd Zn Nd Zn Nd Zn Nd Zn Nd Zn Nd Zn Nd Zn Nd Zn Nd Zn Nd Zn Nd Zn Nd Zn Nd Zn Nd Zn Nd Zn Nd Zn", "substrate_atoms": 195, "positions_from_the_learned_potential_A": [[-6.23, 0.0, 7.01], [-4.48, 1.01, 7.66], [-1.75, 1.02, 7.65], [-3.11, 3.38, 7.66], [-6.23, 3.6, 7.73], [-4.66, 2.7, 8.72], [-3.11, 0.01, 8.72], [-7.79, 2.7, 8.72], [-3.12, 1.8, 9.71], [-4.83, 4.41, 9.8], [-7.63, 4.41, 9.8], [-6.23, 1.98, 9.8], [-6.23, 0.0, 10.98], [-6.23, 3.6, 11.59], [-4.51, 4.59, 12.74], [-7.95, 4.59, 12.74], [-6.23, 1.61, 12.74], [-3.11, 1.8, 12.86], [-1.56, 0.9, 13.83], [-3.11, 3.6, 13.83], [-4.67, 0.9, 13.83], [-6.23, 0.0, 14.79], [-1.72, 2.6, 14.92], [-4.51, 2.6, 14.92], [-3.11, 0.19, 14.92], [-6.23, 3.6, 16.05], [-3.11, 1.8, 16.7], [-7.62, 2.79, 17.84], [-4.83, 2.79, 17.84], [-6.23, 5.21, 17.84], [-3.11, 5.39, 17.97], [-7.78, 4.49, 18.93], [-6.23, 1.8, 18.93], [-4.67, 4.49, 18.93], [-6.23, 3.6, 19.89], [-4.83, 0.8, 20.02], [-1.39, 0.8, 20.02], [-3.11, 3.78, 20.02], [-3.11, 1.8, 21.15], [-6.23, 0.0, 21.81], [-4.51, 0.99, 22.94], [-1.72, 0.99, 22.94], [-3.11, 3.41, 22.94], [-6.23, 3.6, 23.07], [-4.67, 2.7, 24.03], [-3.11, 0.0, 24.03], [-7.78, 2.7, 24.03], [-3.11, 1.8, 25.0], [-4.83, 4.4, 25.12], [-7.62, 4.4, 25.12], [-6.23, 1.99, 25.12], [-6.22, -0.0, 26.21], [-6.23, 3.59, 26.68], [-4.55, 4.51, 28.15], [-7.9, 4.52, 28.18], [-6.23, 1.64, 28.23], [-3.11, 1.79, 28.32], [-1.54, 0.91, 29.28], [-3.09, 3.6, 29.25], [-4.64, 0.91, 29.32], [-6.21, -0.03, 30.35], [-1.71, 2.62, 30.41], [-4.41, 2.59, 30.49], [-3.08, 0.32, 30.51], [-6.26, 3.46, 29.76], [-0.0, 0.0, 7.01], [-7.6, -4.38, 7.66], [-4.87, 6.41, 7.65], [-6.23, -2.01, 7.66], [-9.34, -1.79, 7.73], [-7.78, -2.7, 8.72], [-6.23, 5.4, 8.72], [-1.56, 2.7, 8.72], [-6.23, -3.59, 9.71], [-7.94, -0.98, 9.8], [-1.4, 4.41, 9.8], [-0.0, 1.98, 9.8], [-9.34, -5.39, 10.98], [-0.0, 3.6, 11.59], [-7.62, -0.8, 12.74], [-1.72, 4.59, 12.74], [-9.34, -3.78, 12.74], [-6.23, 7.19, 12.86], [-4.67, 6.29, 13.83], [-6.23, -1.8, 13.83], [-7.78, 6.29, 13.83], [-9.34, 5.39, 14.79], [-4.83, 8.0, 14.92], [-7.62, -2.79, 14.92], [-6.23, 5.58, 14.92], [-9.34, -1.8, 16.05], [-6.23, 7.19, 16.7], [-1.39, 2.79, 17.84], [-7.95, -2.6, 17.84], [-9.34, -0.19, 17.84], [-6.23, -0.0, 17.97], [-1.56, 4.49, 18.93], [-9.34, -3.6, 18.93], [-7.78, -0.9, 18.93], [-9.34, -1.8, 19.89], [-7.95, 6.2, 20.02], [-4.51, 6.2, 20.02], [-6.23, -1.61, 20.02], [-6.23, 7.19, 21.15], [-9.34, 5.39, 21.81], [-7.62, 6.39, 22.94], [-4.83, 6.39, 22.94], [-6.23, -1.99, 22.94], [-0.0, 3.6, 23.07], [-7.78, -2.7, 24.03], [-6.23, 5.39, 24.03], [-1.56, 2.7, 24.03], [-6.23, 7.19, 25.0], [-7.95, -0.99, 25.12], [-1.39, 4.4, 25.12], [-0.0, 1.99, 25.12], [-9.34, 5.39, 26.2], [-9.34, -1.8, 26.68], [-7.66, -0.85, 28.22], [-1.63, 4.54, 28.17], [-9.31, -3.72, 28.19], [-6.21, 7.19, 28.26], [-4.64, 6.27, 29.19], [-6.19, -1.84, 29.28], [-7.75, 6.27, 29.24], [-9.31, 5.4, 30.28], [-4.84, 7.92, 30.41], [-7.45, -2.9, 30.49], [-6.19, 5.53, 30.31], [-9.22, -1.81, 29.77], [-3.12, 5.4, 7.01], [-1.37, 6.4, 7.66], [-7.98, 1.02, 7.65], [-9.34, 3.38, 7.66], [-3.11, -1.79, 7.73], [-1.55, 8.09, 8.72], [-0.0, 5.4, 8.72], [-4.68, -2.7, 8.72], [-0.0, 7.2, 9.71], [-1.71, -0.98, 9.8], [-4.52, -0.98, 9.8], [-3.11, 7.37, 9.8], [-3.11, 5.4, 10.98], [-3.11, -1.8, 11.59], [-1.39, 9.98, 12.74], [-4.83, -0.8, 12.74], [-3.11, 7.0, 12.74], [-0.0, 7.19, 12.86], [-7.78, 0.9, 13.83], [-9.34, 3.6, 13.83], [-1.56, 6.29, 13.83], [-3.11, 5.39, 14.79], [-7.95, 2.6, 14.92], [-1.39, 8.0, 14.92], [-0.0, 5.58, 14.92], [-3.11, 8.99, 16.05], [-9.34, 1.8, 16.7], [-4.51, 8.18, 17.84], [-1.72, 8.18, 17.84], [-3.11, -0.19, 17.84], [-0.0, 10.79, 17.97], [-4.67, -0.9, 18.93], [-3.11, 7.19, 18.93], [-1.56, 9.89, 18.93], [-3.11, 8.99, 19.89], [-1.72, 6.2, 20.02], [-7.62, 0.8, 20.02], [-0.0, 9.18, 20.02], [-9.34, 1.8, 21.15], [-3.11, 5.39, 21.81], [-1.39, 6.39, 22.94], [-7.95, 0.99, 22.94], [-9.34, 3.41, 22.94], [-3.11, 8.99, 23.07], [-1.56, 8.09, 24.03], [-9.34, 0.0, 24.03], [-4.67, 8.09, 24.03], [-9.34, 1.8, 25.0], [-1.72, 9.79, 25.12], [-4.51, -0.99, 25.12], [-3.11, 7.38, 25.12], [-3.1, 5.39, 26.19], [-3.11, -1.8, 26.68], [-1.43, 9.95, 28.18], [-4.76, -0.81, 28.21], [-3.09, 7.07, 28.14], [-9.31, 1.78, 28.33], [-7.8, 0.89, 29.34], [-9.34, 3.58, 29.29], [-1.55, 6.28, 29.26], [-3.12, 5.39, 30.21], [-8.07, 2.54, 30.53], [-1.38, 7.97, 30.41], [-0.04, 5.64, 30.49], [-3.11, -1.72, 29.73], [-2.54, -0.7, 43.39], [-0.98, 2.0, 42.61], [-8.77, 4.7, 41.46], [-2.54, -0.69, 40.42], [-0.99, 2.01, 39.44], [-8.77, 4.7, 38.31], [-2.54, -0.69, 37.29], [-0.83, 1.87, 35.96], [-8.29, 4.63, 35.12], [-1.87, -0.51, 34.14], [-2.89, 2.1, 32.34], [-9.22, -5.23, 32.45], [-2.54, 4.7, 43.39], [-0.98, 7.39, 42.61], [-8.77, -0.69, 41.46], [-2.54, 4.71, 40.42], [-0.99, 7.4, 39.44], [-8.77, -0.69, 38.31], [-2.54, 4.7, 37.29], [-1.29, 7.57, 35.68], [-8.58, -0.31, 35.33], [-2.48, 5.18, 33.97], [-0.3, 7.25, 32.37], [-0.36, 4.01, 32.95], [-7.21, -3.39, 43.39], [-5.65, -0.7, 42.61], [-4.1, 7.4, 41.46], [-7.21, -3.38, 40.42], [-5.66, -0.69, 39.44], [-4.1, 7.4, 38.31], [-7.21, -3.39, 37.29], [-5.65, -0.79, 36.25], [-4.5, 7.24, 35.27], [-8.31, -3.21, 34.05], [-5.98, -0.45, 32.79], [-3.31, 8.66, 33.04], [-7.21, 2.0, 43.39], [-5.65, 4.7, 42.61], [-4.1, 2.01, 41.46], [-7.21, 2.01, 40.42], [-5.66, 4.7, 39.44], [-4.1, 2.01, 38.31], [-7.21, 2.01, 37.29], [-5.51, 4.45, 36.45], [-3.98, 1.57, 35.36], [-6.66, 2.22, 34.02], [-5.88, 6.71, 32.26], [-4.95, 4.21, 34.04]], "relaxed_positions_A": [[-6.23, 0.0, 7.01], [-4.48, 1.01, 7.66], [-1.75, 1.02, 7.65], [-3.11, 3.38, 7.66], [-6.23, 3.6, 7.73], [-4.66, 2.7, 8.72], [-3.11, 0.01, 8.72], [-7.79, 2.7, 8.72], [-3.12, 1.8, 9.71], [-4.83, 4.41, 9.8], [-7.63, 4.41, 9.8], [-6.23, 1.98, 9.8], [-6.23, 0.0, 10.98], [-6.23, 3.6, 11.59], [-4.51, 4.59, 12.74], [-7.95, 4.59, 12.74], [-6.23, 1.61, 12.74], [-3.11, 1.8, 12.86], [-1.56, 0.9, 13.83], [-3.11, 3.6, 13.83], [-4.67, 0.9, 13.83], [-6.23, 0.0, 14.79], [-1.72, 2.6, 14.92], [-4.51, 2.6, 14.92], [-3.11, 0.19, 14.92], [-6.23, 3.6, 16.05], [-3.11, 1.8, 16.7], [-7.62, 2.79, 17.84], [-4.83, 2.79, 17.84], [-6.23, 5.21, 17.84], [-3.11, 5.39, 17.97], [-7.78, 4.49, 18.93], [-6.23, 1.8, 18.93], [-4.67, 4.49, 18.93], [-6.23, 3.6, 19.89], [-4.83, 0.8, 20.02], [-1.39, 0.8, 20.02], [-3.11, 3.78, 20.02], [-3.11, 1.8, 21.15], [-6.23, 0.0, 21.81], [-4.51, 0.99, 22.94], [-1.72, 0.99, 22.94], [-3.11, 3.41, 22.94], [-6.23, 3.6, 23.07], [-4.67, 2.7, 24.03], [-3.11, 0.0, 24.03], [-7.78, 2.7, 24.03], [-3.11, 1.8, 25.0], [-4.83, 4.4, 25.12], [-7.62, 4.4, 25.12], [-6.23, 1.99, 25.12], [-6.23, 0.02, 26.35], [-6.18, 3.65, 26.81], [-4.2, 4.48, 27.95], [-7.9, 4.53, 28.34], [-6.37, 1.74, 28.2], [-2.29, 2.11, 27.81], [-1.43, 0.93, 29.18], [-2.79, 3.6, 29.04], [-4.71, 1.03, 29.14], [-4.64, -1.84, 32.7], [-1.49, 2.63, 30.3], [-4.35, 2.79, 30.01], [-3.11, 0.52, 30.19], [-6.41, 3.48, 29.94], [-0.0, 0.0, 7.01], [-7.6, -4.38, 7.66], [-4.87, 6.41, 7.65], [-6.23, -2.01, 7.66], [-9.34, -1.79, 7.73], [-7.78, -2.7, 8.72], [-6.23, 5.4, 8.72], [-1.56, 2.7, 8.72], [-6.23, -3.59, 9.71], [-7.94, -0.98, 9.8], [-1.4, 4.41, 9.8], [-0.0, 1.98, 9.8], [-9.34, -5.39, 10.98], [-0.0, 3.6, 11.59], [-7.62, -0.8, 12.74], [-1.72, 4.59, 12.74], [-9.34, -3.78, 12.74], [-6.23, 7.19, 12.86], [-4.67, 6.29, 13.83], [-6.23, -1.8, 13.83], [-7.78, 6.29, 13.83], [-9.34, 5.39, 14.79], [-4.83, 8.0, 14.92], [-7.62, -2.79, 14.92], [-6.23, 5.58, 14.92], [-9.34, -1.8, 16.05], [-6.23, 7.19, 16.7], [-1.39, 2.79, 17.84], [-7.95, -2.6, 17.84], [-9.34, -0.19, 17.84], [-6.23, 0.0, 17.97], [-1.56, 4.49, 18.93], [-9.34, -3.6, 18.93], [-7.78, -0.9, 18.93], [-9.34, -1.8, 19.89], [-7.95, 6.2, 20.02], [-4.51, 6.2, 20.02], [-6.23, -1.61, 20.02], [-6.23, 7.19, 21.15], [-9.34, 5.39, 21.81], [-7.62, 6.39, 22.94], [-4.83, 6.39, 22.94], [-6.23, -1.99, 22.94], [0.0, 3.6, 23.07], [-7.78, -2.7, 24.03], [-6.23, 5.39, 24.03], [-1.56, 2.7, 24.03], [-6.23, 7.19, 25.0], [-7.95, -0.99, 25.12], [-1.39, 4.4, 25.12], [0.0, 1.99, 25.12], [-9.36, 5.36, 26.35], [-9.3, -1.88, 26.74], [-7.47, -0.85, 28.28], [-1.23, 4.57, 28.24], [-9.06, -3.81, 28.27], [-5.04, 7.07, 27.36], [-4.25, 6.24, 28.94], [-5.89, -1.81, 29.18], [-7.51, 6.26, 29.33], [-9.98, 5.1, 30.65], [-4.35, 7.93, 30.01], [-7.03, -2.86, 30.56], [-5.78, 5.56, 30.06], [-8.93, -1.95, 29.7], [-3.12, 5.4, 7.01], [-1.37, 6.4, 7.66], [-7.98, 1.02, 7.65], [-9.34, 3.38, 7.66], [-3.11, -1.79, 7.73], [-1.55, 8.09, 8.72], [-0.0, 5.4, 8.72], [-4.68, -2.7, 8.72], [-0.0, 7.2, 9.71], [-1.71, -0.98, 9.8], [-4.52, -0.98, 9.8], [-3.11, 7.37, 9.8], [-3.11, 5.4, 10.98], [-3.11, -1.8, 11.59], [-1.39, 9.98, 12.74], [-4.83, -0.8, 12.74], [-3.11, 7.0, 12.74], [0.0, 7.19, 12.86], [-7.78, 0.9, 13.83], [-9.34, 3.6, 13.83], [-1.56, 6.29, 13.83], [-3.11, 5.39, 14.79], [-7.95, 2.6, 14.92], [-1.39, 8.0, 14.92], [0.0, 5.58, 14.92], [-3.11, 8.99, 16.05], [-9.34, 1.8, 16.7], [-4.51, 8.18, 17.84], [-1.72, 8.18, 17.84], [-3.11, -0.19, 17.84], [0.0, 10.79, 17.97], [-4.67, -0.9, 18.93], [-3.11, 7.19, 18.93], [-1.56, 9.89, 18.93], [-3.11, 8.99, 19.89], [-1.72, 6.2, 20.02], [-7.62, 0.8, 20.02], [0.0, 9.18, 20.02], [-9.34, 1.8, 21.15], [-3.11, 5.39, 21.81], [-1.39, 6.39, 22.94], [-7.95, 0.99, 22.94], [-9.34, 3.41, 22.94], [-3.11, 8.99, 23.07], [-1.56, 8.09, 24.03], [-9.34, 0.0, 24.03], [-4.67, 8.09, 24.03], [-9.34, 1.8, 25.0], [-1.72, 9.79, 25.12], [-4.51, -0.99, 25.12], [-3.11, 7.38, 25.12], [-3.11, 5.45, 26.18], [-3.22, -1.93, 26.96], [-1.39, 9.99, 28.16], [-4.76, -0.65, 28.04], [-2.61, 6.87, 28.04], [-9.44, 1.98, 28.18], [-7.67, 0.82, 29.47], [-9.44, 3.58, 29.35], [-1.31, 6.22, 29.33], [-2.92, 5.23, 30.33], [-8.21, 2.5, 30.58], [-1.43, 7.89, 30.44], [0.22, 5.45, 30.71], [-2.95, -1.45, 31.06], [-1.65, -0.34, 43.09], [-0.09, 2.36, 42.32], [-7.88, 5.06, 41.16], [-1.65, -0.33, 40.12], [-0.09, 2.37, 39.14], [-7.87, 5.06, 38.01], [-1.64, -0.33, 36.99], [-0.02, 2.26, 35.99], [-7.92, 4.86, 34.82], [-1.5, -0.16, 33.85], [-3.14, 2.36, 31.82], [-8.76, -5.03, 31.98], [-1.65, 5.06, 43.09], [-0.09, 7.75, 42.32], [-7.88, -0.33, 41.16], [-1.65, 5.06, 40.12], [-0.09, 7.76, 39.14], [-7.87, -0.33, 38.01], [-1.64, 5.06, 36.99], [-0.18, 7.74, 36.02], [-7.68, -0.24, 35.06], [-2.83, 5.28, 33.77], [-0.2, 7.06, 32.32], [-0.76, 3.92, 33.77], [-6.32, -3.03, 43.09], [-4.76, -0.34, 42.32], [-3.21, 7.76, 41.16], [-6.32, -3.03, 40.12], [-4.76, -0.33, 39.14], [-3.2, 7.76, 38.01], [-6.31, -3.03, 36.99], [-4.77, -0.32, 36.18], [-3.34, 8.12, 34.72], [-8.2, -3.07, 33.68], [-6.59, -0.72, 31.71], [-4.34, 10.82, 33.7], [-6.32, 2.36, 43.09], [-4.76, 5.06, 42.32], [-3.21, 2.36, 41.16], [-6.32, 2.37, 40.12], [-4.76, 5.06, 39.14], [-3.2, 2.37, 38.01], [-6.31, 2.37, 36.99], [-4.63, 5.28, 35.99], [-3.02, 2.24, 35.12], [-6.26, 1.96, 33.59], [-5.32, 6.75, 31.92], [-5.11, 4.15, 33.84]], "largest_force_eV_per_A": 0.143}, "notes_on_the_results": {"warnings": ["The joined cell has rearranged, moving an atom of O in Ca₂Pt₃O₈ by 3.6 Å and an atom of Zn in NdZn by 3.7 Å, and another search could end elsewhere.", "The crystals have begun to react or mix, and the values include that. These atoms have lost at least half of their shortest bonds to their own crystal, and are bonded to the other: 1 O of Ca₂Pt₃O₈ (from Pt to Zn), 1 Zn of NdZn (from Nd to O) and 1 Nd of NdZn (from Zn to O).", "Alone, the slab of Ca₂Pt₃O₈ has rearranged, moving an atom of Ca by 1.4 Å, much as in the joined cell. Its bare levels are that slab's, and the work is measured against it.", "Relaxation hadn't settled in the joined cell (0.14 eV/Å)."]}, "run_times": ["structure search with the learned potential PET-MAD and D3 (243 atoms): 1,137 s on 16 vCPUs (AMD EPYC).", "r²SCAN+rVV10 potentials and edges of a bulk crystal in our DFT code (13 atoms): 8 s on 16 vCPUs (Intel Xeon).", "HSE06 band edges of a bulk crystal in our DFT code (13 atoms): 10 s on 16 vCPUs (AMD EPYC).", "r²SCAN+rVV10 relaxation of a slab in our DFT code, 7 runs (48 to 243 atoms): 78 to 4,004 s each on 16 vCPUs (Intel Xeon).", "r²SCAN+rVV10 single point of a slab in our DFT code, 3 runs (195 to 243 atoms): 428 to 579 s each on 60 vCPUs (AMD EPYC, Intel Xeon).", "r²SCAN+rVV10 single point of a slab in our DFT code, 2 runs (48 atoms): 60 to 71 s each on 16 vCPUs (Intel Xeon)."]}